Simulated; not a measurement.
{"material": "P-1 HfZrO₄(001) [baddeleyite (001)] on Pnma SrCaGe(001)", "family": "junctions of semiconductors and insulators", "design": {"substrate": "SrCaGe", "film": "HfZrO4", "fit": 1}, "method": "One abrupt interface between two stoichiometric slabs in vacuum, at 0 K, with the film strained to the substrate. Indices are on the axes of each space group's standard setting. Each crystal was relaxed beforehand in r²SCAN+rVV10 in VASP. The learned potential PET-MAD ranked its faces and endings, and with D3 chose the arrangement, and but for magnetic metals and some other magnets set the film's thinning and inner displacements and each slab's far face, which DFT holds as they are. r²SCAN+rVV10 in our DFT code (PAW, 480 eV, dipole correction) relaxed up to 6 Å on each side of the interface, and the same atoms of each slab alone, for up to three pairs of endings. The values are those of the pair with the highest work of separation less the cost of its two cuts, which is the potential's less what the bare slabs gain in DFT. Band edges are those of the unstrained bulk crystals in HSE06, plus any spin–orbit shift from r²SCAN in VASP, lined up by the atoms' potentials in each slab's middle, and followed to the interface along any field there.", "check_against_measurements": {"summary": "The valence offsets were compared with published measurements on 103 pairs, whatever face was measured, and the conduction offsets on 40, many of them derived from measured gaps. They were 0.91 and 0.93 eV off (root mean square). Half of the valence offsets were within 0.38 eV, but 19 missed by over 1 eV, and the worst by 3.9 eV. Sorted afterwards, those with a face that is said to be made neutral by a partly filled plane, or with a warning of a field, did no better than predicting no change, and those with a gap of over 6 eV were about 1.2 eV off. The work and the dipole are unchecked. About a fifth of the library was added after this comparison: most of its magnets, ordered alloys and semimetals, every crystal of over 24 atoms, and those with Pr, Nd or a noble gas.", "properties": {"valence offset": {"bar": "missed, with a mean error in a change of 0.92 eV, against a bar of 0.35 and 1.76 for predicting no change", "least_change_taken_as_resolved": "0.95 eV"}, "conduction offset": {"bar": "missed, with a mean error in a change of 0.70 eV, against a bar of 0.35 and 1.42 for predicting no change", "least_change_taken_as_resolved": "0.95 eV"}}}, "warnings": ["HfZrO₄ is a small ordered cell, which stands for a crystal whose mixed atoms are usually disordered. Its gap and band edges may differ from a random one's by a few tenths of an eV.", "Nothing tests how far the two crystals would react in time, or whether this interface could be grown. Other faces, endings or oxygen contents can give very different values."], "caution": "Some of these results are doubtful; see the notes after them.", "substrate": {"formula": "SrCaGe", "space_group": "Pnma", "lattice_lengths_A": [8.089, 4.923, 9.116], "face": "(001)", "cells_in_the_ending": 1, "outer_planes_before_relaxing": "Sr, CaGe at 0.8 Å, CaGe at 2.5 Å", "on_the_relaxed_bare_face": "each element's outermost atom lies at a depth of 0.0 Å for Sr, 0.8 Å for Ca and 0.8 Å for Ge", "hse06_gap_eV": 0.86, "r2scan_rvv10_gap_without_spin_orbit_coupling_eV": 0.73, "spin_orbit_coupling_included": true, "bare_ionisation_energy_eV": 2.68, "bare_electron_affinity_eV": 1.82}, "film": {"formula": "HfZrO4", "space_group": "P-1", "lattice_lengths_A": [5.118, 5.194, 5.295], "face": "(001)", "cells_in_the_ending": 1, "outer_planes_before_relaxing": "O, ZrO at 0.8 Å, HfO at 1.6 Å, O₂ at 2.5 Å (the cut goes through a plane of O₂, and leaves it partly filled, with O)", "on_the_relaxed_bare_face": "each element's outermost atom lies at a depth of 0.0 Å for O, 0.9 Å for Zr and 1.2 Å for Hf", "note": "The lattice lengths are the unstrained crystal's, and the bare levels the strained film's.", "hse06_gap_eV": 5.37, "r2scan_rvv10_gap_without_spin_orbit_coupling_eV": 4.29, "spin_orbit_coupling_included": true, "bare_ionisation_energy_eV": 8.18, "bare_electron_affinity_eV": 2.81}, "fit": "3 cells of HfZrO₄(001) on 2 of SrCaGe(001), with [100] along [010], in 79.6 Å² and 204 atoms; the film is strained by +3.8% and −3.8% in the plane and −0.5% along its normal", "values": {"valence_offset_eV": -4.07, "conduction_offset_eV": 0.44, "work_of_separation_J_per_m2": 1.43, "shortest_distance_across_A": 2.25, "interface_dipole_eV": 1.43, "alignment": "straddling (type I), with the lower conduction edge in SrCaGe and the higher valence edge in SrCaGe"}, "standard_errors": {}, "definitions": {"valence_offset_eV": "The film's valence edge less the substrate's.", "conduction_offset_eV": "The film's conduction edge less the substrate's.", "work_of_separation_J_per_m2": "The energy to part the interface into two relaxed slabs, with the film still strained.", "shortest_distance_across_A": "The shortest distance between an atom of the substrate and one of the film.", "interface_dipole_eV": "How far joining raises the film's levels against the substrate's, from where a common vacuum level puts them."}, "search": ["the learned potential PET-MAD, with D3's dispersion, relaxed 32 placings of 2 pairs of endings, and has a work of separation of 1.56 J/m² for this one", "SrCaGe ends, before relaxing and in one cell of its face, in Sr, CaGe at 0.8 Å, CaGe at 2.5 Å", "HfZrO₄ ends, before relaxing and in one cell of its face, in O, ZrO at 0.8 Å, HfO at 1.6 Å, O₂ at 2.5 Å (the cut goes through a plane of O₂, and leaves it partly filled, with O)", "HfZrO₄'s indices are on its ordered cell's axes, and its (001) is the (001) face of its parent baddeleyite"], "other_endings": ["in the same DFT with HfZrO₄ ending in O, HfO at 0.8 Å, ZrO at 1.5 Å, O₂ at 2.5 Å (the cut goes through a plane of O₂, and leaves it partly filled, with O), which ranks 0.06 J/m² behind: valence offset −4.09 eV, conduction offset +0.42 eV, dipole +1.48 eV and work of separation 1.41 J/m², with a bare ionisation energy of 8.25 eV for HfZrO₄ and O–Ca nearest across (its joined cell's furthest atom, of O, moved 2.10 Å; less sure, for a rearranged joined cell and the start of a reaction or of mixing)"], "bonding": "shortest distance across 2.25 Å (O–Ca, the film's atom first); contacts within 1.17 times their covalent radii and 0.7 Å of both atoms' shortest: O–Ca 3.8 per nm² at 2.25–2.31 Å, O–Sr 6.3 per nm² at 2.42–2.96 Å, Hf–Ge 1.3 per nm² at 2.85 Å, Zr–Ge 2.5 per nm² at 2.92–3.22 Å", "structure": {"cell_A": [[4.923, 0.0, 0.0], [0.0, 16.178, 0.0], [0.0, 0.0, 57.6]], "symbols": "Sr Ge Ca Ca Ge Sr Sr Ge Ca Ca Ge Sr Sr Ge Ca Ca Ge Sr Sr Ge Ca Ca Ge Sr Sr Ge Ca Ca Ge Sr Sr Ge Ca Ca Ge Sr Sr Ge Ca Ca Ge Sr Sr Ge Ca Ca Ge Sr Sr Ge Ca Ca Ge Sr Sr Ge Ca Ca Ge Sr O O Zr Hf O O O O Hf Zr O O O O Zr Hf O O O O Hf Zr O O O O Zr Hf O O O O Hf Zr O O O O Zr Hf O O O O Hf Zr O O O O Zr Hf O O O O Hf Zr O O O O Zr Hf O O O O Hf Zr O O O O Zr Hf O O O O Hf Zr O O O O Zr Hf O O O O Hf Zr O O O O Zr Hf O O O O Hf Zr O O O O Zr Hf O O O O Hf Zr O O O O Zr Hf O O O O Hf Zr O O O O Zr Hf O O O O Hf Zr O O", "substrate_atoms": 60, "positions_from_the_learned_potential_A": [[3.69, 3.72, 7.25], [1.23, 1.97, 8.08], [1.23, 7.1, 8.06], [3.69, 1.13, 9.55], [3.69, 6.14, 9.68], [1.23, 3.94, 10.48], [1.23, 7.97, 11.75], [3.69, 2.16, 12.44], [3.69, 5.24, 12.73], [1.23, 2.85, 14.08], [1.23, 5.93, 14.37], [3.69, 0.17, 15.04], [3.69, 4.22, 16.33], [1.23, 1.89, 16.99], [1.23, 6.89, 17.28], [3.69, 1.19, 18.64], [3.69, 6.2, 18.93], [1.23, 3.87, 19.59], [1.23, 7.91, 20.89], [3.69, 2.16, 21.55], [3.69, 5.24, 21.84], [1.23, 2.85, 23.2], [1.23, 5.93, 23.49], [3.62, 0.1, 24.21], [3.74, 4.22, 25.2], [1.03, 1.8, 25.96], [1.33, 6.96, 26.4], [3.4, 1.45, 27.72], [3.84, 5.84, 27.77], [1.29, 4.07, 28.26], [3.69, 11.81, 7.25], [1.23, 10.06, 8.08], [1.23, 15.19, 8.06], [3.69, 9.22, 9.55], [3.69, 14.23, 9.68], [1.23, 12.03, 10.48], [1.23, 16.06, 11.75], [3.69, 10.25, 12.44], [3.69, 13.33, 12.73], [1.23, 10.94, 14.08], [1.23, 14.02, 14.37], [3.69, 8.26, 15.04], [3.69, 12.31, 16.33], [1.23, 9.98, 16.99], [1.23, 14.98, 17.28], [3.69, 9.28, 18.64], [3.69, 14.29, 18.93], [1.23, 11.96, 19.59], [1.23, 16.0, 20.89], [3.69, 10.25, 21.55], [3.69, 13.33, 21.84], [1.23, 10.94, 23.2], [1.23, 14.02, 23.49], [3.74, 8.3, 24.24], [3.73, 12.24, 25.54], [1.32, 9.98, 26.09], [1.03, 15.15, 26.94], [3.84, 9.01, 28.15], [3.48, 14.65, 28.7], [1.54, 11.84, 28.68], [0.97, 4.18, 50.35], [3.11, 1.4, 49.93], [4.72, 5.52, 49.43], [2.04, 2.91, 49.16], [3.56, 4.12, 48.71], [0.5, 1.77, 48.26], [0.94, 4.58, 47.79], [2.72, 2.28, 47.14], [4.43, 3.38, 46.85], [1.64, 0.69, 46.49], [3.32, 4.97, 46.18], [0.11, 1.84, 45.51], [0.62, 4.37, 45.23], [2.31, 1.24, 44.46], [4.04, 5.57, 44.25], [1.22, 2.88, 43.85], [2.95, 3.93, 43.62], [4.63, 1.72, 42.85], [0.24, 4.52, 42.65], [1.92, 2.31, 41.88], [3.64, 3.36, 41.65], [0.82, 0.67, 41.26], [2.56, 5.0, 41.04], [4.21, 1.84, 40.26], [4.75, 4.39, 40.05], [1.48, 1.22, 39.27], [3.21, 5.56, 39.05], [0.39, 2.87, 38.65], [2.12, 3.92, 38.42], [3.8, 1.71, 37.66], [4.33, 4.51, 37.45], [1.09, 2.29, 36.68], [2.81, 3.35, 36.45], [4.92, 0.66, 36.06], [1.73, 4.99, 35.84], [3.39, 1.82, 35.03], [3.94, 4.37, 34.8], [0.66, 1.19, 34.05], [2.43, 5.55, 33.83], [4.53, 2.86, 33.46], [1.39, 3.86, 33.29], [3.03, 1.67, 32.46], [3.58, 4.53, 32.08], [0.32, 2.31, 31.5], [2.04, 3.29, 31.34], [4.17, 0.68, 30.88], [1.07, 4.89, 30.52], [2.97, 2.25, 29.81], [0.97, 9.57, 50.35], [3.11, 6.8, 49.93], [4.72, 10.91, 49.43], [2.04, 8.3, 49.16], [3.56, 9.51, 48.71], [0.5, 7.16, 48.26], [0.94, 9.98, 47.79], [2.72, 7.68, 47.14], [4.43, 8.78, 46.85], [1.64, 6.08, 46.49], [3.32, 10.36, 46.18], [0.11, 7.23, 45.51], [0.62, 9.76, 45.23], [2.31, 6.63, 44.46], [4.04, 10.96, 44.25], [1.22, 8.27, 43.85], [2.95, 9.33, 43.62], [4.63, 7.11, 42.85], [0.24, 9.91, 42.65], [1.92, 7.7, 41.88], [3.64, 8.75, 41.65], [0.82, 6.06, 41.26], [2.56, 10.39, 41.04], [4.21, 7.23, 40.26], [4.75, 9.78, 40.05], [1.48, 6.62, 39.27], [3.21, 10.95, 39.05], [0.39, 8.26, 38.65], [2.12, 9.32, 38.42], [3.8, 7.1, 37.66], [4.33, 9.9, 37.45], [1.09, 7.69, 36.68], [2.81, 8.74, 36.45], [4.92, 6.05, 36.06], [1.73, 10.38, 35.84], [3.4, 7.22, 35.05], [3.94, 9.77, 34.85], [0.7, 6.58, 34.08], [2.43, 10.95, 33.85], [4.54, 8.21, 33.51], [1.36, 9.27, 33.32], [3.09, 7.04, 32.47], [3.62, 9.8, 32.27], [0.46, 7.51, 31.54], [2.07, 8.64, 31.37], [4.24, 6.1, 30.71], [1.22, 10.28, 30.6], [3.2, 7.85, 29.98], [0.97, 14.97, 50.35], [3.11, 12.19, 49.93], [4.72, 0.13, 49.43], [2.04, 13.69, 49.16], [3.56, 14.9, 48.71], [0.5, 12.56, 48.26], [0.94, 15.37, 47.79], [2.72, 13.07, 47.14], [4.43, 14.17, 46.85], [1.64, 11.47, 46.49], [3.32, 15.76, 46.18], [0.11, 12.62, 45.51], [0.62, 15.16, 45.23], [2.31, 12.02, 44.46], [4.04, 0.18, 44.25], [1.22, 13.67, 43.85], [2.95, 14.72, 43.62], [4.63, 12.51, 42.85], [0.24, 15.31, 42.65], [1.92, 13.09, 41.88], [3.64, 14.14, 41.65], [0.82, 11.45, 41.26], [2.56, 15.79, 41.04], [4.21, 12.62, 40.26], [4.75, 15.17, 40.05], [1.48, 12.01, 39.27], [3.21, 0.17, 39.05], [0.39, 13.66, 38.65], [2.12, 14.71, 38.42], [3.8, 12.5, 37.66], [4.33, 15.29, 37.45], [1.09, 13.08, 36.68], [2.81, 14.13, 36.45], [4.92, 11.44, 36.06], [1.73, 15.77, 35.84], [3.41, 12.61, 35.01], [3.92, 15.14, 34.82], [0.68, 11.99, 33.93], [2.39, 0.17, 33.85], [4.5, 13.69, 33.47], [1.36, 14.63, 33.2], [3.18, 12.5, 32.33], [3.61, 15.3, 32.19], [0.63, 12.96, 31.04], [2.0, 14.38, 31.16], [4.42, 11.28, 31.06], [1.07, 16.03, 30.8], [3.81, 11.06, 29.25]], "relaxed_positions_A": [[3.69, 3.72, 7.25], [1.23, 1.97, 8.08], [1.23, 7.1, 8.06], [3.69, 1.13, 9.55], [3.69, 6.14, 9.68], [1.23, 3.94, 10.48], [1.23, 7.97, 11.75], [3.69, 2.16, 12.44], [3.69, 5.24, 12.73], [1.23, 2.85, 14.08], [1.23, 5.93, 14.37], [3.69, 0.17, 15.04], [3.69, 4.22, 16.33], [1.23, 1.89, 16.99], [1.23, 6.89, 17.28], [3.69, 1.19, 18.64], [3.69, 6.2, 18.93], [1.23, 3.87, 19.59], [1.23, 7.91, 20.89], [3.69, 2.16, 21.55], [3.69, 5.24, 21.84], [1.23, 2.85, 23.2], [1.23, 5.93, 23.49], [3.63, 0.11, 24.16], [3.74, 4.22, 25.21], [0.99, 1.77, 26.0], [1.31, 6.96, 26.38], [3.37, 1.42, 27.72], [3.83, 5.86, 27.8], [1.28, 4.08, 28.24], [3.69, 11.81, 7.25], [1.23, 10.06, 8.08], [1.23, 15.19, 8.06], [3.69, 9.22, 9.55], [3.69, 14.23, 9.68], [1.23, 12.03, 10.48], [1.23, 16.06, 11.75], [3.69, 10.25, 12.44], [3.69, 13.33, 12.73], [1.23, 10.94, 14.08], [1.23, 14.02, 14.37], [3.69, 8.26, 15.04], [3.69, 12.31, 16.33], [1.23, 9.98, 16.99], [1.23, 14.98, 17.28], [3.69, 9.28, 18.64], [3.69, 14.29, 18.93], [1.23, 11.96, 19.59], [1.23, 16.0, 20.89], [3.69, 10.25, 21.55], [3.69, 13.33, 21.84], [1.23, 10.94, 23.2], [1.23, 14.02, 23.49], [3.73, 8.3, 24.17], [3.73, 12.25, 25.48], [1.33, 9.94, 26.08], [1.0, 15.14, 26.96], [3.81, 9.01, 28.07], [3.47, 14.59, 28.73], [1.54, 11.8, 28.6], [0.98, 4.21, 50.31], [3.12, 1.43, 49.89], [4.73, 5.55, 49.39], [2.05, 2.94, 49.12], [3.57, 4.15, 48.67], [0.51, 1.8, 48.22], [0.95, 4.61, 47.75], [2.73, 2.31, 47.1], [4.44, 3.41, 46.8], [1.65, 0.71, 46.45], [3.33, 5.0, 46.14], [0.12, 1.87, 45.47], [0.63, 4.4, 45.19], [2.32, 1.26, 44.42], [4.05, 5.6, 44.2], [1.23, 2.91, 43.81], [2.96, 3.96, 43.58], [4.64, 1.75, 42.81], [0.25, 4.55, 42.61], [1.93, 2.34, 41.84], [3.65, 3.39, 41.61], [0.83, 0.7, 41.21], [2.57, 5.03, 41.0], [4.22, 1.87, 40.21], [4.76, 4.41, 40.01], [1.49, 1.25, 39.22], [3.22, 5.59, 39.01], [0.4, 2.9, 38.61], [2.13, 3.95, 38.38], [3.81, 1.74, 37.61], [4.34, 4.54, 37.41], [1.1, 2.32, 36.64], [2.82, 3.37, 36.41], [4.93, 0.68, 36.02], [1.74, 5.02, 35.8], [3.41, 1.87, 35.02], [3.95, 4.41, 34.79], [0.67, 1.23, 34.03], [2.44, 5.58, 33.78], [4.55, 2.9, 33.43], [1.41, 3.88, 33.28], [3.05, 1.7, 32.46], [3.59, 4.54, 32.08], [0.33, 2.34, 31.49], [2.06, 3.31, 31.31], [4.19, 0.69, 30.88], [1.07, 4.9, 30.51], [2.98, 2.24, 29.82], [0.98, 9.6, 50.31], [3.12, 6.82, 49.89], [4.73, 10.94, 49.39], [2.05, 8.33, 49.12], [3.57, 9.54, 48.67], [0.51, 7.19, 48.22], [0.95, 10.01, 47.75], [2.73, 7.7, 47.1], [4.44, 8.8, 46.8], [1.65, 6.11, 46.45], [3.33, 10.39, 46.14], [0.12, 7.26, 45.47], [0.63, 9.79, 45.19], [2.32, 6.66, 44.42], [4.05, 10.99, 44.2], [1.23, 8.3, 43.81], [2.96, 9.36, 43.58], [4.64, 7.14, 42.81], [0.25, 9.94, 42.61], [1.93, 7.73, 41.84], [3.65, 8.78, 41.61], [0.83, 6.09, 41.21], [2.57, 10.42, 41.0], [4.22, 7.26, 40.21], [4.76, 9.81, 40.01], [1.49, 6.65, 39.22], [3.22, 10.98, 39.01], [0.4, 8.29, 38.61], [2.13, 9.34, 38.38], [3.81, 7.13, 37.61], [4.34, 9.93, 37.41], [1.1, 7.72, 36.64], [2.82, 8.77, 36.41], [4.93, 6.08, 36.02], [1.74, 10.41, 35.8], [3.41, 7.25, 35.02], [3.95, 9.79, 34.83], [0.7, 6.6, 34.05], [2.43, 10.98, 33.8], [4.56, 8.24, 33.46], [1.39, 9.28, 33.31], [3.08, 7.09, 32.44], [3.65, 9.83, 32.24], [0.46, 7.57, 31.5], [2.07, 8.7, 31.32], [4.25, 6.13, 30.67], [1.26, 10.43, 30.67], [3.21, 7.93, 29.95], [0.98, 15.0, 50.31], [3.12, 12.22, 49.89], [4.73, 0.16, 49.39], [2.05, 13.72, 49.12], [3.57, 14.93, 48.67], [0.51, 12.58, 48.22], [0.95, 15.4, 47.75], [2.73, 13.1, 47.1], [4.44, 14.2, 46.8], [1.65, 11.5, 46.45], [3.33, 15.78, 46.14], [0.12, 12.65, 45.47], [0.63, 15.18, 45.19], [2.32, 12.05, 44.42], [4.05, 0.21, 44.2], [1.23, 13.7, 43.81], [2.96, 14.75, 43.58], [4.64, 12.54, 42.81], [0.25, 15.33, 42.61], [1.93, 13.12, 41.84], [3.65, 14.17, 41.61], [0.83, 11.48, 41.21], [2.57, 15.82, 41.0], [4.22, 12.65, 40.21], [4.76, 15.2, 40.01], [1.49, 12.04, 39.22], [3.22, 0.19, 39.01], [0.4, 13.68, 38.61], [2.13, 14.74, 38.38], [3.81, 12.52, 37.61], [4.34, 15.32, 37.41], [1.1, 13.11, 36.64], [2.82, 14.16, 36.41], [4.93, 11.47, 36.02], [1.74, 15.8, 35.8], [3.41, 12.65, 35.0], [3.94, 15.17, 34.8], [0.67, 11.99, 33.97], [2.4, 0.17, 33.81], [4.53, 13.68, 33.39], [1.38, 14.66, 33.25], [3.1, 12.49, 32.34], [3.6, 15.31, 32.17], [0.48, 13.08, 31.34], [1.98, 14.37, 31.15], [4.38, 11.34, 31.01], [1.1, 16.08, 30.9], [3.85, 11.03, 29.19]], "largest_force_eV_per_A": 0.05}, "notes_on_the_results": {"warnings": ["HfZrO₄'s bare levels, and so the dipole, are those of its partly filled plane, and may be far from a real surface's. So may the line-up, where the crystals hardly bond.", "The joined cell has rearranged, moving an atom of O in HfZrO₄ by 2.1 Å, and another search could end elsewhere.", "The crystals have begun to react or mix, and the values include that. These atoms have lost at least half of their shortest bonds to their own crystal, and are bonded to the other: 1 O of HfZrO₄ (from Hf to Ca)."]}, "run_times": ["structure search with the learned potential PET-MAD and D3 (204 atoms): 456 s on 16 vCPUs (Intel Xeon).", "r²SCAN+rVV10 potentials and edges of a bulk crystal in our DFT code, 2 runs (12 atoms): 6 to 16 s each on 16 vCPUs (AMD EPYC).", "HSE06 band edges of a bulk crystal in our DFT code, 2 runs (12 atoms): 9 s each on 16 vCPUs (AMD EPYC).", "r²SCAN+rVV10 relaxation of a slab in our DFT code, 5 runs (60 to 204 atoms): 73 to 1,553 s each on 16 vCPUs (AMD EPYC, Intel Xeon).", "r²SCAN+rVV10 single point of a slab in our DFT code, 5 runs (60 to 204 atoms): 89 to 483 s each on 16 vCPUs (Intel Xeon)."]}